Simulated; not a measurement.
{"series": "N replaced by 3 X (1.3 per nm², or 2/3 for each (1×1) cell of the unreconstructed face), on a rearranged form of bare β-Si₃N₄(0001)", "what_changes": "the halogen X", "about": "These values are gathered from the members' own records, and the series may have further members that aren't given here. A pair of members is compared in the methods that have both. The methods disagree on it if two put it in opposite orders, each by more than any stated margin, and it's otherwise too close to tell if one is within that margin. Signs are counted likewise. A percentage is null where the mean size is within the margin. Agreement between methods doesn't show that they're right.", "quantities": [{"quantity": "the mean energy of N(surface) + 3 HX(g) → 3 X(surface) + NH₃(g), in eV", "methods_and_checks": ["r²SCAN+rVV10, on the lowest structures that a search on learned potentials and DFT's relaxations found. A mean or a change counts from the starting surface. RPBE, rev-vdW-DF2 and HSE06 are single points on the r²SCAN+rVV10 structures and lattice, and of those only rev-vdW-DF2 has dispersion. The cell keeps the untreated lattice, so a modified layer can be strained. Energies have no zero-point, thermal or spin–orbit terms, and none is a barrier. These values haven't been checked against measurements. The starting surface is a rearranged form, which a search with nothing added found below the surface as it was first made."], "members": [{"member": "F", "note": "Back bonds broken in the cell, besides those of the atoms that were exchanged: 5. Added atoms that lie beneath a neighbour: 0. Atoms other than H, N, O, S and halogens that lie over 1.2 Å from the starting places that they best match: 4 Si (up to 1.7 Å). New bonds among the surface's own atoms: 5 Si–N. These changes count from the rearranged start. Of the back bonds of the surface as it was first made it breaks fewer (4), so some may only undo that rearrangement.", "r²SCAN+rVV10": -8.99, "RPBE": -7.71, "rev-vdW-DF2": -8.18, "HSE06": -8.66}, {"member": "Cl", "note": "Back bonds broken in the cell, besides those of the atoms that were exchanged: 5. Added atoms that lie beneath a neighbour: 0. Atoms other than H, N, O, S and halogens that lie over 1.2 Å from the starting places that they best match: 4 Si (up to 1.7 Å). New bonds among the surface's own atoms: 5 Si–N. These changes count from the rearranged start. Of the back bonds of the surface as it was first made it breaks fewer (4), so some may only undo that rearrangement.", "r²SCAN+rVV10": -7.4, "RPBE": -5.96, "rev-vdW-DF2": -6.76, "HSE06": -6.99}, {"member": "Br", "note": "Back bonds broken in the cell, besides those of the atoms that were exchanged: 5. Added atoms that lie beneath a neighbour: 0. Atoms other than H, N, O, S and halogens that lie over 1.2 Å from the starting places that they best match: 4 Si (up to 1.7 Å). New bonds among the surface's own atoms: 5 Si–N. These changes count from the rearranged start. Of the back bonds of the surface as it was first made it breaks fewer (4), so some may only undo that rearrangement.", "r²SCAN+rVV10": -7.18, "RPBE": -5.63, "rev-vdW-DF2": -6.54, "HSE06": -6.7}], "agreement": {"margin": 0.03, "all methods": {"on_each_member's_sign": {"agree": 3, "disagree": 0}, "on_each_pair's_order": {"agree": 3, "disagree": 0}}, "RPBE against r²SCAN+rVV10": {"on_each_member's_sign": {"agree": 3, "disagree": 0}, "on_each_pair's_order": {"agree": 3, "disagree": 0}, "mean_difference": 1.42, "mean_absolute_difference_as_percent_of_the_mean_size": 18.1, "mean_absolute_difference_in_changes_between_members_as_percent_of_their_mean_size": 14.9}, "rev-vdW-DF2 against r²SCAN+rVV10": {"on_each_member's_sign": {"agree": 3, "disagree": 0}, "on_each_pair's_order": {"agree": 3, "disagree": 0}, "mean_difference": 0.697, "mean_absolute_difference_as_percent_of_the_mean_size": 8.9, "mean_absolute_difference_in_changes_between_members_as_percent_of_their_mean_size": 9.4}, "HSE06 against r²SCAN+rVV10": {"on_each_member's_sign": {"agree": 3, "disagree": 0}, "on_each_pair's_order": {"agree": 3, "disagree": 0}, "mean_difference": 0.407, "mean_absolute_difference_as_percent_of_the_mean_size": 5.2, "mean_absolute_difference_in_changes_between_members_as_percent_of_their_mean_size": 8.3}}}, {"quantity": "the rise of the vacuum level over the slab's inside, in eV", "methods_and_checks": ["r²SCAN+rVV10, on the lowest structures that a search on learned potentials and DFT's relaxations found. A mean or a change counts from the starting surface. RPBE, rev-vdW-DF2 and HSE06 are single points on the r²SCAN+rVV10 structures and lattice, and of those only rev-vdW-DF2 has dispersion. The cell keeps the untreated lattice, so a modified layer can be strained. Energies have no zero-point, thermal or spin–orbit terms, and none is a barrier. These values haven't been checked against measurements. The starting surface is a rearranged form, which a search with nothing added found below the surface as it was first made. A rebuilt layer's shift of levels depends on the structure that its search ended in, which all the methods share. In 76 such layers a second search moved it by a mean 22% (0.24 eV) in r²SCAN+rVV10, and by up to 2 eV, with a change of sign. It moved 78 plain overlayers' shifts by a mean 4%, and seven of those by 0.05 to 0.5 eV."], "members": [{"member": "F", "r²SCAN+rVV10": 0.55, "RPBE": 0.54, "rev-vdW-DF2": 0.53, "HSE06": 0.6}, {"member": "Cl", "r²SCAN+rVV10": 0.29, "RPBE": 0.31, "rev-vdW-DF2": 0.25, "HSE06": 0.32}, {"member": "Br", "r²SCAN+rVV10": 0.23, "RPBE": 0.22, "rev-vdW-DF2": 0.16, "HSE06": 0.24}], "agreement": {"margin": 0.03, "all methods": {"on_each_member's_sign": {"agree": 3, "disagree": 0}, "on_each_pair's_order": {"agree": 3, "disagree": 0}}, "RPBE against r²SCAN+rVV10": {"on_each_member's_sign": {"agree": 3, "disagree": 0}, "on_each_pair's_order": {"agree": 3, "disagree": 0}, "mean_difference": 0.0, "mean_absolute_difference_as_percent_of_the_mean_size": 3.7, "mean_absolute_difference_in_changes_between_members_as_percent_of_their_mean_size": 9.4}, "rev-vdW-DF2 against r²SCAN+rVV10": {"on_each_member's_sign": {"agree": 3, "disagree": 0}, "on_each_pair's_order": {"agree": 3, "disagree": 0}, "mean_difference": -0.0433, "mean_absolute_difference_as_percent_of_the_mean_size": 12.1, "mean_absolute_difference_in_changes_between_members_as_percent_of_their_mean_size": 15.6}, "HSE06 against r²SCAN+rVV10": {"on_each_member's_sign": {"agree": 3, "disagree": 0}, "on_each_pair's_order": {"agree": 3, "disagree": 0}, "mean_difference": 0.03, "mean_absolute_difference_as_percent_of_the_mean_size": 8.4, "mean_absolute_difference_in_changes_between_members_as_percent_of_their_mean_size": 12.5}}}, {"quantity": "the energy to take off SiX₄(g), in eV", "methods_and_checks": ["r²SCAN+rVV10. Each value is one local removal from the lowest structure that a search found, with ligands from within 5 Å. What stays behind was only relaxed, so a value is an upper bound, and can jump by several eV between members with the atom that was within reach and how well its hole heals. All the methods share those structures, so their agreement doesn't make such a jump a trend in etching. None has been checked against a measurement. RPBE, rev-vdW-DF2 and HSE06 are single points on the r²SCAN+rVV10 structures and lattice, and of those only rev-vdW-DF2 has dispersion. The cell keeps the untreated lattice, so a modified layer can be strained. Energies have no zero-point, thermal or spin–orbit terms, and none is a barrier."], "members": [{"member": "F", "note": "Bonds cut: 3 Si–N and 3 Si–F. It had 1 of its 4 ligands, and took 3 from other atoms.", "r²SCAN+rVV10": 10.02, "RPBE": 8.4, "rev-vdW-DF2": 9.33, "HSE06": 9.74}, {"member": "Cl", "note": "Bonds cut: 3 Si–N and 3 Si–Cl. It had 1 of its 4 ligands, and took 3 from other atoms.", "r²SCAN+rVV10": 10.06, "RPBE": 7.8, "rev-vdW-DF2": 9.38, "HSE06": 9.44}, {"member": "Br", "note": "Bonds cut: 3 Si–N and 3 Si–Br. It had 1 of its 4 ligands, and took 3 from other atoms.", "r²SCAN+rVV10": 9.87, "RPBE": 7.36, "rev-vdW-DF2": 9.17, "HSE06": 9.11}], "agreement": {"margin": 0.03, "all methods": {"on_each_member's_sign": {"agree": 3, "disagree": 0}, "on_each_pair's_order": {"agree": 2, "disagree": 1}}, "RPBE against r²SCAN+rVV10": {"on_each_member's_sign": {"agree": 3, "disagree": 0}, "on_each_pair's_order": {"agree": 2, "disagree": 1}, "mean_difference": -2.13, "mean_absolute_difference_as_percent_of_the_mean_size": 21.3, "mean_absolute_difference_in_changes_between_members_as_percent_of_their_mean_size": 468.4}, "rev-vdW-DF2 against r²SCAN+rVV10": {"on_each_member's_sign": {"agree": 3, "disagree": 0}, "on_each_pair's_order": {"agree": 3, "disagree": 0}, "mean_difference": -0.69, "mean_absolute_difference_as_percent_of_the_mean_size": 6.9, "mean_absolute_difference_in_changes_between_members_as_percent_of_their_mean_size": 10.5}, "HSE06 against r²SCAN+rVV10": {"on_each_member's_sign": {"agree": 3, "disagree": 0}, "on_each_pair's_order": {"agree": 2, "disagree": 1}, "mean_difference": -0.553, "mean_absolute_difference_as_percent_of_the_mean_size": 5.5, "mean_absolute_difference_in_changes_between_members_as_percent_of_their_mean_size": 252.6}}}]}